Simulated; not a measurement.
{"what": "One Ar atom of 35 eV hits Si₀.₅Ge₀.₅(100)-(2×1), with one Cl on each dimer atom, along the normal, as an ion from a plasma would", "aimed_at": "point 1 of an evenly scattered sequence", "series": "Other records change one of the energy, the projectile, the angle, the aim and the surface.", "method": "Born–Oppenheimer dynamics on r²SCAN forces from plane-wave PAW DFT in VASP, at a cutoff of 400 eV, with the PAW files Si_GW, Ge_d, H_GW, Cl_h and Ar_GW, the Γ point, Gaussian smearing of 0.08 eV and no dipole correction. Our script moved the atoms by velocity Verlet, with a varying time step. The slab was relaxed in r²SCAN, to forces of 0.04 eV/Å, and starts at rest, with no thermal or zero-point motion. The Ar arrives as a neutral atom with 35 eV far from the surface, and stands for an ion that has been neutralised on its way in. The atoms at the slab's back are on weak springs, with friction and a mass of at least 16 daltons, so that they take up the shock as a deep solid would. Atoms over 6.3 Å to the side of the first contact have a weaker friction, which takes up what would have spread sideways, unless the projectile has touched them or they're off their sites. Spin-polarised states are tried as atoms come loose. They're also tried every 70 steps while a bond is broken. From 180 fs on, up to 32 more trials come every four steps while a recoil of B, C, N, O, S, Se, Mo or W that has been torn from its bonds has no moment, or has come back with a high spin (when a lower one is tried), and up to 20 of them every ten steps while a bond is broken and there's no spin. A torn recoil counts as loose. If a trial's state is lower, and the atom or group that gains the moment is loose, that gets the difference back as motion, having been pulled back by too high a state. Otherwise the difference is lost. Whatever comes clear of the slab is taken out of the cell, and its energy is corrected for the rest of its way by calculating it and the slab apart. The run ends 60 fs after the last atom had 1 eV or was on its way out, or at a limit of time or steps. It goes on for up to 510 fs after the hardest collision while a halogen, or a projectile heavier than He, is driven in and most of the energy is potential, since it may then rebound. If a bond has changed, an atom other than H is over 2 Å from its place, or the slab has gained or lost an atom, it's then relaxed with its back held, which is a sudden quench.", "surface": "The slab was cut from the bulk crystal, with 7 atomic layers and an H-capped back. The lowest 2 layers and their H are held. The alloy is one random arrangement, with each layer half Ge and every dimer Si–Ge, whereas Ge gathers at a real face. For this impact it was repeated sideways, to 2 times the area. The cell is Ge₅₆Si₅₆Cl₁₆H₃₂, over 245 Å², and 11.2 Å thick. Here only 64 atoms count as its back, and the rest are free.", "known_errors": "This is one trajectory, and no yield or mean. The first collision changes smoothly with the aim and the energy, but what leaves and what damage stays can change wholly with a shift of a few tenths of an Å, as a real surface's vibrations would bring. The surface is undamaged, where one under a plasma is soon disordered. The electrons stay in their ground state, so an ion's neutralisation energy and any heating of the electrons are left out. Along the part of its path that lies no more than 1 Å outside the slab, Lindhard and Scharff's formula puts the projectile's loss to them at 0.6 eV (2% of its energy), which is only a rough guide for so slow an atom. The usual cells' sizes and frictions were tested with the learned potential NEP89 and a ZBL repulsion, on 780 impacts of Ar at 25 to 75 eV on 13 surfaces, against cells of about 800 to 1,500 atoms, which for the amorphous ones were wider but no deeper. The projectile's fate was the same in 97%, and the energy that it kept differed by a mean 0.4% of the impact's. Where either cell lost an atom off its top, both lost as many in about 70%. The counts of broken bonds differed by 28% of their mean. This sort of impact hasn't been checked against measurements.", "depths": "Depths count down from the host's top, which is the highest atom of its own elements in the slab at rest, outside any loose molecule, and are negative above that. Bonds are judged by distance.", "first_atoms_near_the_line_of_flight_in_r²SCAN": [{"atom": "Cl", "depth_Å": -2.04, "off_the_line_by_Å": 0.53, "bonded_to": "1 Ge", "its_shortest_bond_Å": 2.17, "Bader_charge_e": -0.52}, {"atom": "Ge", "depth_Å": 0.01, "off_the_line_by_Å": 1.22, "bonded_to": "2 Ge, 1 Si and 1 Cl", "its_shortest_bond_Å": 2.17, "Bader_charge_e": 0.43}, {"atom": "Ge", "depth_Å": 1.21, "off_the_line_by_Å": 1.98, "bonded_to": "3 Ge and 1 Si", "its_shortest_bond_Å": 2.38, "Bader_charge_e": -0.12}, {"atom": "Si", "depth_Å": 3.93, "off_the_line_by_Å": 1.53, "bonded_to": "3 Ge and 1 Si", "its_shortest_bond_Å": 2.37, "Bader_charge_e": 0.27}], "outcome_in_r²SCAN": "The Ar is reflected, and keeps 2.08 eV (5.9% of its energy). Nothing else leaves within 588 fs. The impact reaches the slab's back, so the slab wasn't relaxed.", "the_trajectory_in_r²SCAN": {"fs": 588, "steps": 226, "the_projectile's_greatest_depth_Å": -2.58, "its_closest_approaches_Å": {"Cl": 1.5}, "falls_to_a_lower_electronic_state": ["0.24 eV at 123 fs", "0.04 eV at 237 fs", "0.01 eV at 327 fs"], "what_came_clear": [{"what": "Ar", "through": "the top", "clear_after_fs": 186, "kinetic_energy_far_away_eV": 2.08, "degrees_from_the_normal": 28, "turned_by_degrees": 152, "cost_of_the_rest_of_its_way_when_taken_out_eV": 0.01}], "greatest_kinetic_energy_of_one_of_the_slab's_atoms_eV": {"Si": {"in_the_trajectory": 6.78, "from_a_head-on_collision_of_two_free_atoms": 33.94}, "Ge": {"in_the_trajectory": 19.97, "from_a_head-on_collision_of_two_free_atoms": 32.05}, "Cl": {"in_the_trajectory": 13.09, "from_a_head-on_collision_of_two_free_atoms": 34.88}}, "where_the_energy_is_at_the_end_eV": {"the_motion_of_all_that_left": 2.08, "the_motion_of_all_that_stayed": 6.01, "potential_energy": 11.69, "taken_up_by_friction": 15.16, "lost_in_changes_of_electronic_state": 0.28, "lost_by_the_total's_error": -0.21}, "some_steps": {"columns": ["fs", "the projectile's depth, Å", "its kinetic energy, eV", "its nearest atom, Å", "the slab's kinetic energy, eV", "the potential energy, eV"], "rows": [[1.0, -5.66, 35.01, "Cl 3.66", 0.0, -0.01], [6.0, -5.01, 34.93, "Cl 3.02", 0.0, 0.07], [11.0, -4.36, 34.0, "Cl 2.39", 0.01, 0.99], [16.2, -3.71, 28.14, "Cl 1.80", 0.37, 6.48], [22.7, -3.1, 10.18, "Cl 1.50", 7.99, 16.91], [24.3, -3.01, 7.65, "Cl 1.56", 11.49, 15.83], [35.2, -2.73, 7.72, "Cl 2.31", 19.62, 7.57], [46.1, -2.62, 7.31, "Cl 2.30", 22.92, 4.87], [76.2, -2.77, 2.92, "Cl 2.81", 18.42, 13.75], [112.7, -3.36, 1.96, "Cl 2.57", 12.62, 20.21], [135.1, -3.9, 1.99, "Cl 2.92", 10.71, 18.82], [177.1, -5.06, 2.09, "Cl 3.87", 7.29, 20.15], [219.1, null, null, null, 7.71, 17.94], [555.1, null, null, null, 6.03, 12.18]]}}, "the_hardest_collision": {"about": "The step with the greatest force on the projectile, before anything had left. Its potential energy counts from the slab at rest and the projectile far away, and is a single point in each method on r²SCAN's structures. ", "fs": 22.7, "depth_Å": -3.1, "nearest_atom": "Cl", "distance_Å": 1.5, "r²SCAN_force_eV_per_Å": 45.9, "the_projectile's_kinetic_energy_eV": 10.18, "potential_energy_eV": {"r²SCAN": 16.91, "r²SCAN+rVV10": 16.79, "PBEsol": 16.04, "RPBE": 17.05}, "the_methods'_spread": "1.01 eV, which is 3% of the impact's energy"}, "starting_structure": {"about": "36 atoms at and beneath the first contact, relaxed in r²SCAN. All places are in Cartesian Å, with x and y from the aim, and z from the host's top. The line of flight crosses x = y = 0 at z = 4.03.", "cell": [[11.067, 11.067, 0.0], [-11.067, 11.067, 0.0], [0.0, 0.0, 25.2]], "r²SCAN_gap_on_these_k-points_eV": 1.31, "atoms": ["Cl -0.28 0.45 2.04", "Cl 5.23 0.29 2.00", "Cl -5.83 0.29 2.00", "Cl -0.29 -5.15 1.97", "Cl 2.46 3.15 1.93", "Cl -3.05 -2.46 1.90", "Cl -3.00 3.23 1.90", "Cl 2.50 -2.33 1.85", "Si 2.00 3.64 0.00", "Ge -0.79 0.93 -0.01", "Si -2.51 2.70 -0.02", "Si -3.53 -1.95 -0.02", "Ge -5.28 -0.21 -0.04", "Ge 5.79 -0.21 -0.04", "Ge 0.26 5.39 -0.06", "Ge 0.26 -5.68 -0.06", "Si 2.99 -2.85 -0.07", "Ge -1.72 -0.98 -1.21", "Ge -4.33 1.70 -1.21", "Ge 3.81 4.57 -1.22", "Si 1.22 -3.83 -1.25", "Ge 1.10 1.83 -1.28", "Si -1.58 4.45 -1.30", "Si -4.45 -3.69 -1.30", "Si 3.95 -1.10 -1.32", "Ge -0.21 -2.40 -2.53", "Si 2.55 0.37 -2.58", "Si -0.27 3.15 -2.77", "Ge -3.01 0.38 -2.78", "Si 1.16 -0.99 -3.93", "Ge -1.65 -3.79 -3.99", "Si 3.88 1.73 -4.02", "Si -1.61 1.77 -4.08", "Ge 1.11 4.50 -4.16", "Ge -4.44 -1.01 -4.16", "Ge -0.22 0.35 -5.36"]}, "run_times": ["r²SCAN relaxation in VASP (160 atoms): 1,441 s on 32 vCPUs (AMD EPYC).", "single points of a free atom or molecule in VASP, in several spin states (r²SCAN) (1 atoms): 32 s on 16 vCPUs (AMD EPYC).", "a leg of a r²SCAN trajectory in VASP, 8 runs (161 atoms): 2,277 to 12,814 s each on 32 vCPUs (AMD EPYC, Intel Xeon).", "single points in VASP (r²SCAN, r²SCAN+rVV10, PBEsol, RPBE), 2 runs (160 to 161 atoms): 435 to 711 s each on 32 vCPUs (AMD EPYC).", "single points of a free atom or molecule in VASP, in several spin states (r²SCAN, r²SCAN+rVV10, PBEsol, RPBE) (1 atoms): 54 s on 16 vCPUs (AMD EPYC).", "r²SCAN single point in VASP, with Bader's charges by critic2 (160 atoms): 455 s on 32 vCPUs (AMD EPYC)."]}